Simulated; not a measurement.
{"material": "P4₂/nmc ZrO₂(101) on R3m Sb₂TeSe₂(0001)", "family": "junctions of semiconductors and insulators", "design": {"substrate": "Sb2TeSe2", "film": "ZrO2 P4_2/nmc", "fit": 1}, "method": "One abrupt interface between two stoichiometric slabs in vacuum, at 0 K, with the film strained to the substrate. Indices are on the axes of each space group's standard setting. Each crystal was relaxed beforehand in r²SCAN+rVV10 in VASP. The learned potential PET-MAD ranked its faces and endings, and with D3 chose the arrangement, and but for magnetic metals and some other magnets set the film's thinning and inner displacements and each slab's far face, which DFT holds as they are. r²SCAN+rVV10 in our DFT code (PAW, 480 eV, dipole correction) relaxed up to 6 Å on each side of the interface, and the same atoms of each slab alone, for up to three pairs of endings. The values are those of the pair with the highest work of separation less the cost of its two cuts, which is the potential's less what the bare slabs gain in DFT. Band edges are those of the unstrained bulk crystals in HSE06, plus any spin–orbit shift, lined up by the atoms' potentials in each slab's middle, and followed to the interface along any field there. The spin–orbit shifts of Sb₂TeSe₂ are HSE06's own, on that build. They're how far the whole zone's edges move, against the mean potential, when the coupling is turned on. The spin–orbit shifts of ZrO₂ are from r²SCAN in VASP. A bare slab's levels follow its field only until a band edge reaches the Fermi level, but the dipole follows it all the way, as the joined cell's levels do.", "check_against_measurements": {"summary": "The valence offsets were compared with published measurements on 103 pairs, whatever face was measured, and the conduction offsets on 40, many of them derived from measured gaps. They were 0.91 and 0.93 eV off (root mean square). Half of the valence offsets were within 0.38 eV, but 19 missed by over 1 eV, and the worst by 3.9 eV. Sorted afterwards, those with a face that is said to be made neutral by a partly filled plane, or with a warning of a field, did no better than predicting no change, and those with a gap of over 6 eV were about 1.2 eV off. The work and the dipole are unchecked. About a fifth of the library was added after this comparison: most of its magnets, ordered alloys and semimetals, every crystal of over 24 atoms, and those with Pr, Nd or a noble gas.", "properties": {"valence offset": {"bar": "missed, with a mean error in a change of 0.92 eV, against a bar of 0.35 and 1.76 for predicting no change", "least_change_taken_as_resolved": "0.95 eV"}, "conduction offset": {"bar": "missed, with a mean error in a change of 0.70 eV, against a bar of 0.35 and 1.42 for predicting no change", "least_change_taken_as_resolved": "0.95 eV"}}}, "known_limit": "Our DFT code often warns that a k-mesh, which is shifted off Γ, lacks the crystal's symmetry. For 107 bulk crystals with that warning, the HSE06 gaps were within 0.1 eV of VASP's. Its effect on the slabs is untested.", "warnings": ["Nothing tests how far the two crystals would react in time, or whether this interface could be grown. Other faces, endings or oxygen contents can give very different values."], "caution": "Some of these results are doubtful; see the notes after them.", "substrate": {"formula": "Sb2TeSe2", "space_group": "R3m", "lattice_lengths_A": [4.113, 4.113, 29.757], "face": "(0001)", "cells_in_the_ending": 1, "outer_planes_before_relaxing": "Te, Sb at 1.8 Å", "on_the_relaxed_bare_face": "each element's outermost atom lies at a depth of 0.0 Å for Te, 1.8 Å for Sb and 3.6 Å for Se", "hse06_gap_eV": 0.33, "r2scan_rvv10_gap_without_spin_orbit_coupling_eV": 0.57, "spin_orbit_coupling_included": true, "bare_ionisation_energy_eV": null, "bare_electron_affinity_eV": null}, "film": {"formula": "ZrO2", "space_group": "P4_2/nmc", "lattice_lengths_A": [3.596, 3.596, 5.201], "face": "(101)", "cells_in_the_ending": 1, "outer_planes_before_relaxing": "O₂, Zr₂ at 0.9 Å, O₂ at 1.6 Å, O₂ at 3.1 Å", "on_the_relaxed_bare_face": "each element's outermost atom lies at a depth of 0.0 Å for O and 0.9 Å for Zr", "note": "The lattice lengths are the unstrained crystal's, and the bare levels the strained film's.", "hse06_gap_eV": 5.69, "r2scan_rvv10_gap_without_spin_orbit_coupling_eV": 4.58, "spin_orbit_coupling_included": true, "bare_ionisation_energy_eV": 8.38, "bare_electron_affinity_eV": 2.69}, "fit": "2 cells of ZrO₂(101) on 3 of Sb₂TeSe₂(0001), with [1-1-1] along [10-10], in 44.0 Å² and 129 atoms; the film is strained by −0.9% and −2.4% in the plane and +2.9% along its normal", "values": {"valence_offset_eV": -3.39, "conduction_offset_eV": 1.97, "work_of_separation_J_per_m2": 0.32, "shortest_distance_across_A": 3.25, "interface_dipole_eV": 0.04, "alignment": "straddling (type I), with the lower conduction edge in Sb₂TeSe₂ and the higher valence edge in Sb₂TeSe₂"}, "standard_errors": {"valence_offset_eV": 0.12, "conduction_offset_eV": 0.12, "interface_dipole_eV": 0.12}, "definitions": {"valence_offset_eV": "The film's valence edge less the substrate's.", "conduction_offset_eV": "The film's conduction edge less the substrate's.", "work_of_separation_J_per_m2": "The energy to part the interface into two relaxed slabs, with the film still strained.", "shortest_distance_across_A": "The shortest distance between an atom of the substrate and one of the film.", "interface_dipole_eV": "How far joining raises the film's levels against the substrate's, from where a common vacuum level puts them.", "standard_errors": "Rough allowances for tied endings, a field in a slab, charge in r²SCAN's bands or a semimetal's gap on the k-mesh. They aren't statistical, and leave out the method's own error."}, "search": ["the learned potential PET-MAD, with D3's dispersion, relaxed 32 placings, and has a work of separation of 0.33 J/m² for this one", "Sb₂TeSe₂ ends, before relaxing and in one cell of its face, in Te, Sb at 1.8 Å", "ZrO₂ ends, before relaxing and in one cell of its face, in O₂, Zr₂ at 0.9 Å, O₂ at 1.6 Å, O₂ at 3.1 Å"], "other_endings": [], "bonding": "shortest distance across 3.25 Å (O–Te, the film's atom first); contacts within 1.17 times their covalent radii and 0.7 Å of both atoms' shortest: none", "structure": {"cell_A": [[0.0, 7.125, 0.0], [-6.17, -3.562, 0.0], [0.0, 0.0, 64.0]], "symbols": "Se Sb Se Sb Te Se Sb Se Sb Te Se Sb Se Sb Te Se Sb Se Sb Te Se Sb Se Sb Te Se Sb Se Sb Te Se Sb Se Sb Te Se Sb Se Sb Te Se Sb Se Sb Te O O Zr Zr O O O O Zr Zr O O O O Zr Zr O O O O Zr Zr O O O O Zr Zr O O O O Zr Zr O O O O Zr Zr O O O O Zr Zr O O O O Zr Zr O O O O Zr Zr O O O O Zr Zr O O O O Zr Zr O O O O Zr Zr O O O O Zr Zr O O", "substrate_atoms": 45, "positions_from_the_learned_potential_A": [[-4.11, 2.37, 7.2], [-2.05, 3.56, 8.69], [-2.05, 1.19, 10.52], [-4.11, 2.37, 12.37], [-4.11, 0.0, 14.14], [-2.06, 1.19, 17.13], [-4.11, 2.37, 18.64], [-4.11, 0.0, 20.44], [-2.06, 1.19, 22.29], [-4.11, 2.37, 24.06], [-4.11, 0.0, 27.05], [-2.06, 1.19, 28.56], [-4.14, 2.38, 30.36], [-6.17, 3.55, 32.23], [-2.07, 1.21, 33.97], [-6.17, -1.19, 7.2], [-4.11, -0.0, 8.69], [-4.11, 4.75, 10.52], [-6.17, -1.19, 12.37], [-6.17, 3.56, 14.14], [-4.11, 4.75, 17.13], [-0.0, 2.37, 18.64], [-6.17, 3.56, 20.44], [-4.11, 4.75, 22.29], [-6.17, -1.19, 24.06], [-6.17, 3.56, 27.05], [-4.11, 4.75, 28.56], [-6.16, -1.2, 30.36], [-2.06, 3.56, 32.23], [-4.1, 4.74, 33.95], [-2.05, 5.94, 7.2], [-6.17, 3.56, 8.69], [-6.16, 1.19, 10.52], [-2.06, 5.94, 12.37], [-2.06, 3.56, 14.14], [-6.17, 1.19, 17.13], [-2.06, 5.94, 18.64], [-2.06, 3.56, 20.44], [-6.17, 1.19, 22.29], [-2.06, 5.94, 24.06], [-2.06, 3.56, 27.05], [-0.0, 4.75, 28.56], [-2.06, -1.18, 30.35], [-4.13, 0.0, 32.24], [-0.02, 4.73, 33.98], [-0.34, 4.89, 56.8], [-0.45, 1.58, 56.6], [-5.51, 3.25, 55.87], [-2.47, 1.5, 55.92], [-1.32, -0.47, 55.24], [-1.52, 3.4, 55.01], [-2.38, 1.34, 53.82], [-5.65, 3.46, 53.58], [-1.45, 3.31, 52.95], [-1.45, -0.26, 52.91], [-0.33, 4.93, 52.32], [-0.53, 1.7, 52.03], [-1.37, -0.4, 50.82], [-1.59, 3.55, 50.51], [-0.47, 1.61, 49.96], [-0.45, 5.13, 49.85], [-2.42, 1.42, 49.31], [-5.72, 3.57, 48.99], [-0.38, 5.0, 47.78], [-0.59, 1.82, 47.47], [-5.65, 3.44, 46.92], [-2.54, 1.62, 46.8], [-1.42, -0.31, 46.26], [-4.72, 1.85, 45.94], [-2.46, 1.49, 44.73], [-5.77, 3.65, 44.42], [-1.56, 3.49, 43.87], [-1.54, -0.11, 43.76], [-0.43, 5.08, 43.22], [-0.64, 1.9, 42.9], [-1.48, -0.19, 41.68], [-4.77, 1.9, 41.39], [-0.59, 1.76, 40.83], [-0.56, 5.32, 40.77], [-2.55, 1.6, 40.14], [-5.78, 3.73, 39.91], [-0.45, 5.24, 38.7], [-0.71, 1.93, 38.45], [-5.72, 3.56, 37.82], [-2.73, 1.8, 37.83], [-1.55, -0.11, 37.09], [-4.69, 2.03, 36.88], [-3.42, 3.11, 56.8], [-3.54, -0.2, 56.6], [-2.43, 5.04, 55.87], [-5.56, -0.28, 55.92], [-4.41, -2.25, 55.24], [-4.6, 1.62, 55.01], [-5.47, -0.44, 53.82], [-2.56, 5.24, 53.58], [-4.54, 1.53, 52.95], [-4.53, -2.05, 52.91], [-3.42, 3.15, 52.32], [-3.61, -0.08, 52.03], [-4.46, -2.18, 50.82], [-4.68, 1.77, 50.51], [-3.56, -0.18, 49.96], [-3.53, 3.35, 49.85], [-5.51, -0.36, 49.31], [-2.63, 5.36, 48.99], [-3.46, 3.22, 47.78], [-3.68, 0.04, 47.47], [-2.56, 5.22, 46.92], [-5.62, -0.16, 46.8], [-4.51, -2.09, 46.26], [-1.64, 3.63, 45.94], [-5.55, -0.29, 44.73], [-2.68, 5.44, 44.42], [-4.65, 1.71, 43.87], [-4.62, -1.89, 43.76], [-3.51, 3.3, 43.22], [-3.72, 0.12, 42.9], [-4.56, -1.97, 41.68], [-1.68, 3.69, 41.39], [-3.67, -0.02, 40.82], [-3.65, 3.53, 40.78], [-5.63, -0.19, 40.12], [-2.69, 5.52, 39.89], [-3.56, 3.46, 38.71], [-3.79, 0.19, 38.45], [-2.62, 5.36, 37.81], [-5.8, -0.03, 37.87], [-4.65, -1.84, 37.13], [-1.64, 3.76, 36.91]], "relaxed_positions_A": [[-4.11, 2.37, 7.2], [-2.05, 3.56, 8.69], [-2.05, 1.19, 10.52], [-4.11, 2.37, 12.37], [-4.11, 0.0, 14.14], [-2.06, 1.19, 17.13], [-4.11, 2.37, 18.64], [-4.11, 0.0, 20.44], [-2.06, 1.19, 22.29], [-4.11, 2.37, 24.06], [-4.11, 0.0, 27.05], [-2.06, 1.19, 28.56], [-4.14, 2.38, 30.4], [-6.15, 3.56, 32.19], [-2.06, 1.21, 34.01], [-6.17, -1.19, 7.2], [-4.11, -0.0, 8.69], [-4.11, 4.75, 10.52], [-6.17, -1.19, 12.37], [-6.17, 3.56, 14.14], [-4.11, 4.75, 17.13], [0.0, 2.37, 18.64], [-6.17, 3.56, 20.44], [-4.11, 4.75, 22.29], [-6.17, -1.19, 24.06], [-6.17, 3.56, 27.05], [-4.11, 4.75, 28.56], [-6.15, -1.2, 30.4], [-2.05, 3.56, 32.25], [-4.09, 4.74, 33.98], [-2.05, 5.94, 7.2], [-6.17, 3.56, 8.69], [-6.16, 1.19, 10.52], [-2.06, 5.94, 12.37], [-2.06, 3.56, 14.14], [-6.17, 1.19, 17.13], [-2.06, 5.94, 18.64], [-2.06, 3.56, 20.44], [-6.17, 1.19, 22.29], [-2.06, 5.94, 24.06], [-2.06, 3.56, 27.05], [0.0, 4.75, 28.56], [-2.05, -1.18, 30.38], [-4.12, 0.0, 32.23], [-0.01, 4.73, 34.0], [-0.34, 4.89, 56.8], [-0.46, 1.58, 56.6], [-5.52, 3.26, 55.87], [-2.48, 1.5, 55.92], [-1.33, -0.47, 55.24], [-1.52, 3.4, 55.01], [-2.39, 1.35, 53.82], [-5.65, 3.46, 53.57], [-1.46, 3.31, 52.95], [-1.45, -0.26, 52.91], [-0.34, 4.93, 52.32], [-0.53, 1.7, 52.03], [-1.38, -0.39, 50.82], [-1.6, 3.55, 50.51], [-0.48, 1.61, 49.96], [-0.45, 5.13, 49.85], [-2.43, 1.42, 49.3], [-5.72, 3.58, 48.99], [-0.38, 5.0, 47.78], [-0.6, 1.82, 47.47], [-5.65, 3.44, 46.91], [-2.54, 1.63, 46.8], [-1.43, -0.31, 46.26], [-4.72, 1.85, 45.94], [-2.47, 1.49, 44.73], [-5.77, 3.66, 44.42], [-1.57, 3.5, 43.87], [-1.54, -0.1, 43.76], [-0.43, 5.09, 43.22], [-0.64, 1.9, 42.9], [-1.49, -0.19, 41.68], [-4.77, 1.91, 41.4], [-0.58, 1.76, 40.81], [-0.56, 5.32, 40.76], [-2.55, 1.62, 40.15], [-5.8, 3.72, 39.9], [-0.48, 5.23, 38.69], [-0.71, 1.95, 38.47], [-5.72, 3.56, 37.81], [-2.7, 1.81, 37.79], [-1.56, -0.09, 37.11], [-4.72, 2.0, 36.9], [-3.43, 3.11, 56.8], [-3.54, -0.2, 56.6], [-2.43, 5.04, 55.87], [-5.56, -0.28, 55.92], [-4.41, -2.25, 55.24], [-4.61, 1.62, 55.01], [-5.47, -0.44, 53.82], [-2.57, 5.24, 53.57], [-4.54, 1.53, 52.95], [-4.54, -2.04, 52.91], [-3.42, 3.15, 52.32], [-3.62, -0.08, 52.03], [-4.46, -2.17, 50.82], [-4.68, 1.77, 50.51], [-3.56, -0.17, 49.96], [-3.54, 3.35, 49.85], [-5.51, -0.36, 49.3], [-2.64, 5.36, 48.99], [-3.47, 3.22, 47.78], [-3.68, 0.04, 47.47], [-2.57, 5.22, 46.91], [-5.63, -0.16, 46.8], [-4.51, -2.09, 46.26], [-1.64, 3.63, 45.94], [-5.55, -0.29, 44.73], [-2.69, 5.44, 44.42], [-4.65, 1.72, 43.87], [-4.63, -1.88, 43.76], [-3.52, 3.31, 43.22], [-3.73, 0.12, 42.9], [-4.57, -1.97, 41.68], [-1.68, 3.7, 41.4], [-3.66, -0.01, 40.81], [-3.65, 3.53, 40.76], [-5.63, -0.18, 40.13], [-2.7, 5.51, 39.89], [-3.58, 3.45, 38.7], [-3.78, 0.2, 38.46], [-2.62, 5.35, 37.8], [-5.77, -0.01, 37.85], [-4.66, -1.84, 37.14], [-1.68, 3.74, 36.92]], "largest_force_eV_per_A": 0.069}, "notes_on_the_results": {"warnings": ["The slab of Sb₂TeSe₂ carries a field, by which its levels are put 0.77 eV lower at the interface than in its middle. The values are less sure for that.", "In the slab of Sb₂TeSe₂, the elements' potentials have shifted from the bulk's by amounts that differ by 0.33 eV, and their mean places its edges.", "Alone, the slab of Sb₂TeSe₂ has states deep in its gap, as a face that isn't fully reconstructed does. Its bare levels, the dipole and the work may therefore be far from a real surface's, and so may the line-up where the crystals hardly bond.", "Spin–orbit coupling may close or invert Sb₂TeSe₂'s gap, so its edges may be out by a few tenths of an eV.", "The slab of ZrO₂ carries a field, by which its levels are put 0.12 eV lower at the interface than in its middle. The values are less sure for that.", "The comparison with measurements had no search of the whole zone, and took every spin–orbit shift from r²SCAN, so it doesn't test how the edges of Sb₂TeSe₂ are found here."], "why_null": "Values of bare_ionisation_energy_eV and bare_electron_affinity_eV that aren't known to be sound are left out."}, "run_times": ["structure search with the learned potential PET-MAD and D3 (129 atoms): 214 s on 16 vCPUs (AMD EPYC).", "r²SCAN+rVV10 potentials and edges of a bulk crystal in our DFT code, 2 runs (5 to 6 atoms): 4 to 6 s each on 16 vCPUs (AMD EPYC).", "HSE06 band edges of a bulk crystal in our DFT code, 2 runs (5 to 6 atoms): 6 to 21 s each on 16 vCPUs (AMD EPYC, Intel Xeon).", "r²SCAN+rVV10 relaxation of a slab in our DFT code, 3 runs (45 to 129 atoms): 112 to 1,222 s each on 16 vCPUs (Intel Xeon).", "r²SCAN+rVV10 single point of a slab in our DFT code, 3 runs (45 to 129 atoms): 93 to 515 s each on 16 vCPUs (Intel Xeon).", "HSE06 band edges of Sb₂TeSe₂, at listed points and over the zone, in our DFT code (5 atoms): 22 s on 16 vCPUs (Intel Xeon).", "HSE06 band edges of Sb₂TeSe₂ over the zone, without and with spin–orbit coupling, each started from r²SCAN, in our DFT code (5 atoms): 251 s on 16 vCPUs (Intel Xeon).", "HSE06 band edges of ZrO₂, at listed points and over the zone, in our DFT code (6 atoms): 6 s on 16 vCPUs (Intel Xeon)."]}